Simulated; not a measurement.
{"material": "F-43m GaN(110) on Pnma NdGaO₃(001)", "family": "junctions of semiconductors and insulators", "design": {"substrate": "NdGaO3", "film": "GaN F-43m", "fit": 1}, "method": "One abrupt interface between two stoichiometric slabs in vacuum, at 0 K, with the film strained to the substrate. Indices are on the axes of each space group's standard setting. Each crystal was relaxed beforehand in r²SCAN+rVV10 in VASP. The learned potential PET-MAD ranked its faces and endings, and with D3 chose the arrangement, and but for magnetic metals and some other magnets set the film's thinning and inner displacements and each slab's far face, which DFT holds as they are. r²SCAN+rVV10 in our DFT code (PAW, 480 eV, dipole correction) relaxed up to 6 Å on each side of the interface, and the same atoms of each slab alone, for up to three pairs of endings. The values are those of the pair with the highest work of separation less the cost of its two cuts, which is the potential's less what the bare slabs gain in DFT. Band edges are those of the unstrained bulk crystals in HSE06, plus any spin–orbit shift from r²SCAN in VASP, lined up by the atoms' potentials in each slab's middle, and followed to the interface along any field there.", "check_against_measurements": {"summary": "The valence offsets were compared with published measurements on 103 pairs, whatever face was measured, and the conduction offsets on 40, many of them derived from measured gaps. They were 0.91 and 0.93 eV off (root mean square). Half of the valence offsets were within 0.38 eV, but 19 missed by over 1 eV, and the worst by 3.9 eV. Sorted afterwards, those with a face that is said to be made neutral by a partly filled plane, or with a warning of a field, did no better than predicting no change, and those with a gap of over 6 eV were about 1.2 eV off. The work and the dipole are unchecked. About a fifth of the library was added after this comparison: most of its magnets, ordered alloys and semimetals, every crystal of over 24 atoms, and those with Pr, Nd or a noble gas.", "properties": {"valence offset": {"bar": "missed, with a mean error in a change of 0.92 eV, against a bar of 0.35 and 1.76 for predicting no change", "least_change_taken_as_resolved": "0.95 eV"}, "conduction offset": {"bar": "missed, with a mean error in a change of 0.70 eV, against a bar of 0.35 and 1.42 for predicting no change", "least_change_taken_as_resolved": "0.95 eV"}}}, "known_limit": "Our DFT code often warns that a k-mesh, which is shifted off Γ, lacks the crystal's symmetry. For 107 bulk crystals with that warning, the HSE06 gaps were within 0.1 eV of VASP's. Its effect on the slabs is untested.", "warnings": ["The 4f electrons of Nd are held in the core, as for a trivalent atom, by pslibrary's PAW files with an added f projector that was set by agreement with VASP.", "In real NdGaO₃, 4f levels can lie inside this gap, which may then be narrower by half an eV or more, and neither code has them.", "Nothing tests how far the two crystals would react in time, or whether this interface could be grown. Other faces, endings or oxygen contents can give very different values."], "caution": "Some of these results are doubtful; see the notes after them.", "substrate": {"formula": "NdGaO3", "space_group": "Pnma", "lattice_lengths_A": [5.503, 7.708, 5.423], "face": "(001)", "cells_in_the_ending": 1, "outer_planes_before_relaxing": "O, O at 0.4 Å, O at 1.1 Å, Nd₂Ga₂ at 1.6 Å (the cut goes through a plane of O₂, and leaves it partly filled, with O)", "on_the_relaxed_bare_face": "each element's outermost atom lies at a depth of 0.0 Å for O, 1.0 Å for Ga and 1.0 Å for Nd", "hse06_gap_eV": 5.67, "r2scan_rvv10_gap_without_spin_orbit_coupling_eV": 4.63, "spin_orbit_coupling_included": true, "bare_ionisation_energy_eV": 7.95, "bare_electron_affinity_eV": 2.27}, "film": {"formula": "GaN", "space_group": "F-43m", "lattice_lengths_A": [4.497, 4.497, 4.497], "face": "(110)", "cells_in_the_ending": 1, "outer_planes_before_relaxing": "GaN, GaN at 1.6 Å", "on_the_relaxed_bare_face": "each element's outermost atom lies at a depth of 0.0 Å for N and 0.2 Å for Ga", "note": "The lattice lengths are the unstrained crystal's, and the bare levels the strained film's.", "hse06_gap_eV": 3.0, "r2scan_rvv10_gap_without_spin_orbit_coupling_eV": 2.14, "spin_orbit_coupling_included": true, "bare_ionisation_energy_eV": 6.66, "bare_electron_affinity_eV": 3.65}, "fit": "3 cells of GaN(110) on 1 of NdGaO₃(001), with [1-1-2] along [100], in 42.4 Å² and 142 atoms; the film is strained by −0.1% and −1.0% in the plane and +0.4% along its normal", "values": {"valence_offset_eV": 1.75, "conduction_offset_eV": -0.92, "work_of_separation_J_per_m2": 2.6, "shortest_distance_across_A": 1.87, "interface_dipole_eV": 0.46, "alignment": "straddling (type I), with the lower conduction edge in GaN and the higher valence edge in GaN"}, "standard_errors": {"work_of_separation_J_per_m2": 0.01, "valence_offset_eV": 0.02, "conduction_offset_eV": 0.02, "interface_dipole_eV": 0.16}, "definitions": {"valence_offset_eV": "The film's valence edge less the substrate's.", "conduction_offset_eV": "The film's conduction edge less the substrate's.", "work_of_separation_J_per_m2": "The energy to part the interface into two relaxed slabs, with the film still strained.", "shortest_distance_across_A": "The shortest distance between an atom of the substrate and one of the film.", "interface_dipole_eV": "How far joining raises the film's levels against the substrate's, from where a common vacuum level puts them.", "standard_errors": "Rough allowances for tied endings, a field in a slab, charge in r²SCAN's bands or a semimetal's gap on the k-mesh. They aren't statistical, and leave out the method's own error."}, "search": ["the learned potential PET-MAD, with D3's dispersion, relaxed 48 placings of 2 pairs of endings, and has a work of separation of 2.47 J/m² for this one", "NdGaO₃ ends, before relaxing and in one cell of its face, in O, O at 0.4 Å, O at 1.1 Å, Nd₂Ga₂ at 1.6 Å (the cut goes through a plane of O₂, and leaves it partly filled, with O)", "GaN ends, before relaxing and in one cell of its face, in GaN, GaN at 1.6 Å", "the potential has no spin, and was given La in place of Nd"], "other_endings": ["in the same DFT with NdGaO₃ ending in O₂, O at 0.7 Å, Nd₂Ga₂ at 1.1 Å, O at 1.6 Å, which ranks 0.00 J/m² behind: valence offset +1.79 eV, conduction offset −0.88 eV, dipole +0.78 eV and work of separation 2.58 J/m², with a bare ionisation energy of 7.67 eV for NdGaO₃ and Ga–O nearest across (its joined cell's furthest atom, of O, moved 2.10 Å; less sure, for a rearranged joined cell)", "another pair of endings ties with the first, in this ranking or in the potential's alone, so its values could have come first"], "bonding": "shortest distance across 1.87 Å (Ga–O, the film's atom first); contacts within 1.17 times their covalent radii and 0.7 Å of both atoms' shortest: Ga–O 7.1 per nm² at 1.87–1.95 Å, N–Ga 2.4 per nm² at 2.04 Å, N–Nd 2.4 per nm² at 2.43 Å", "structure": {"cell_A": [[5.503, 0.0, 0.0], [0.0, 7.708, 0.0], [0.0, 0.0, 51.2]], "symbols": "O O O Nd Ga Ga Nd O O O O O O Nd Ga Ga Nd O O O O O O Nd Ga Ga Nd O O O O O O Nd Ga Ga Nd O O O O O O Nd Ga Ga Nd O O O O O O Nd Ga Ga Nd O O O O O O Nd Ga Ga Nd O O O Ga N Ga N Ga N Ga N Ga N Ga N Ga N Ga N Ga N Ga N Ga N Ga N Ga N Ga N Ga N Ga N Ga N Ga N Ga N Ga N Ga N Ga N Ga N Ga N Ga N Ga N Ga N Ga N Ga N Ga N Ga N Ga N Ga N Ga N Ga N Ga N", "substrate_atoms": 70, "positions_from_the_learned_potential_A": [[3.45, 0.15, 6.84], [1.67, 3.88, 6.85], [0.17, 6.02, 7.53], [2.66, 2.07, 7.9], [5.07, 0.04, 7.8], [0.16, 4.02, 7.89], [2.57, 5.93, 7.87], [0.08, 1.83, 8.01], [4.0, 4.09, 8.73], [4.17, 7.47, 9.43], [1.18, 4.04, 9.56], [1.39, 7.52, 9.47], [2.8, 1.99, 10.33], [5.41, 5.81, 10.64], [2.78, 0.02, 10.74], [2.72, 3.84, 10.79], [0.1, 1.84, 10.59], [2.83, 5.73, 11.05], [4.38, 3.58, 11.83], [4.32, 0.29, 11.97], [1.59, 3.52, 12.32], [1.59, 0.33, 12.32], [0.09, 5.78, 13.03], [3.0, 1.93, 13.41], [0.0, 0.0, 13.46], [0.0, 3.85, 13.46], [2.51, 5.78, 13.52], [5.41, 1.93, 13.9], [3.91, 4.18, 14.61], [3.91, 7.38, 14.61], [1.16, 4.18, 15.03], [1.16, 7.38, 15.03], [2.66, 1.93, 15.74], [5.26, 5.78, 16.12], [2.75, 0.0, 16.17], [2.75, 3.85, 16.17], [0.24, 1.93, 16.23], [2.85, 5.78, 16.61], [4.34, 3.52, 17.32], [4.34, 0.33, 17.32], [1.59, 3.52, 17.74], [1.59, 0.33, 17.74], [0.09, 5.78, 18.45], [3.0, 1.93, 18.83], [0.0, 0.0, 18.89], [0.0, 3.85, 18.89], [2.51, 5.78, 18.94], [5.41, 1.93, 19.32], [3.93, 4.14, 20.02], [4.01, 7.43, 20.18], [1.15, 4.08, 20.52], [1.23, 7.39, 20.35], [2.68, 1.93, 21.28], [5.39, 5.8, 21.68], [2.68, 0.02, 21.62], [2.78, 3.84, 21.56], [0.03, 1.99, 21.74], [2.69, 5.77, 21.92], [4.22, 3.66, 22.75], [4.08, 0.17, 23.13], [1.45, 3.57, 23.57], [1.29, 0.34, 22.96], [5.5, 5.77, 24.09], [2.81, 1.83, 24.47], [0.16, 7.63, 24.47], [0.2, 3.99, 24.96], [2.94, 5.73, 24.26], [5.41, 1.74, 25.14], [3.89, 3.99, 25.42], [1.79, 7.35, 25.46], [0.03, 3.74, 44.13], [3.88, 4.5, 44.36], [2.95, 3.86, 42.79], [1.13, 4.5, 42.75], [0.2, 3.86, 41.14], [0.2, 1.93, 41.16], [2.96, 3.87, 39.56], [1.12, 4.5, 39.56], [0.21, 3.87, 37.97], [0.21, 1.93, 37.97], [1.13, 6.44, 36.37], [1.12, 4.5, 36.37], [0.21, 3.87, 34.78], [3.88, 4.5, 34.78], [2.96, 3.87, 33.18], [1.12, 4.5, 33.18], [0.21, 3.86, 31.58], [0.21, 1.93, 31.59], [2.97, 3.86, 30.03], [1.13, 4.49, 29.97], [0.22, 3.87, 28.36], [0.23, 1.94, 28.42], [2.94, 3.78, 27.02], [1.15, 4.49, 26.67], [3.7, 6.31, 44.13], [2.04, 7.07, 44.36], [1.11, 6.43, 42.79], [4.8, 7.07, 42.75], [3.87, 6.43, 41.14], [3.87, 4.5, 41.16], [1.13, 6.44, 39.56], [4.79, 7.07, 39.56], [3.88, 6.44, 37.97], [3.88, 4.5, 37.97], [4.79, 1.3, 36.37], [4.79, 7.07, 36.37], [3.88, 6.44, 34.78], [2.04, 7.07, 34.78], [1.13, 6.44, 33.18], [4.79, 7.07, 33.18], [3.88, 6.44, 31.58], [3.88, 4.51, 31.6], [1.11, 6.42, 30.03], [4.78, 7.07, 29.98], [3.87, 6.46, 28.35], [3.9, 4.53, 28.46], [1.03, 6.45, 26.93], [4.75, 7.07, 26.73], [1.86, 1.17, 44.13], [0.21, 1.93, 44.36], [4.78, 1.29, 42.79], [2.96, 1.93, 42.75], [2.03, 1.29, 41.14], [2.03, 7.06, 41.16], [4.79, 1.3, 39.56], [2.96, 1.93, 39.56], [2.04, 1.3, 37.97], [2.04, 7.07, 37.97], [2.96, 3.87, 36.37], [2.96, 1.93, 36.37], [2.04, 1.3, 34.78], [0.21, 1.93, 34.78], [4.79, 1.3, 33.18], [2.96, 1.93, 33.18], [2.04, 1.29, 31.6], [2.04, 7.07, 31.6], [4.79, 1.3, 30.01], [2.96, 1.93, 30.02], [2.04, 1.26, 28.42], [2.03, 7.04, 28.45], [4.75, 1.26, 26.92], [2.96, 1.91, 26.92]], "relaxed_positions_A": [[3.45, 0.15, 6.84], [1.67, 3.88, 6.85], [0.17, 6.02, 7.53], [2.66, 2.07, 7.9], [5.07, 0.04, 7.8], [0.16, 4.02, 7.89], [2.57, 5.93, 7.87], [0.08, 1.83, 8.01], [4.0, 4.09, 8.73], [4.17, 7.47, 9.43], [1.18, 4.04, 9.56], [1.39, 7.52, 9.47], [2.8, 1.99, 10.33], [5.41, 5.81, 10.64], [2.78, 0.02, 10.74], [2.72, 3.84, 10.79], [0.1, 1.84, 10.59], [2.83, 5.73, 11.05], [4.38, 3.58, 11.83], [4.32, 0.29, 11.97], [1.59, 3.52, 12.32], [1.59, 0.33, 12.32], [0.09, 5.78, 13.03], [3.0, 1.93, 13.41], [0.0, 0.0, 13.46], [0.0, 3.85, 13.46], [2.51, 5.78, 13.52], [5.41, 1.93, 13.9], [3.91, 4.18, 14.61], [3.91, 7.38, 14.61], [1.16, 4.18, 15.03], [1.16, 7.38, 15.03], [2.66, 1.93, 15.74], [5.26, 5.78, 16.12], [2.75, 0.0, 16.17], [2.75, 3.85, 16.17], [0.24, 1.93, 16.23], [2.85, 5.78, 16.61], [4.34, 3.52, 17.32], [4.34, 0.33, 17.32], [1.59, 3.52, 17.74], [1.59, 0.33, 17.74], [0.09, 5.78, 18.45], [3.0, 1.93, 18.83], [0.0, 0.0, 18.89], [0.0, 3.85, 18.89], [2.51, 5.78, 18.94], [5.41, 1.93, 19.32], [3.9, 4.17, 20.0], [3.96, 7.41, 20.11], [1.12, 4.13, 20.52], [1.19, 7.32, 20.36], [2.64, 1.94, 21.16], [5.3, 5.78, 21.57], [2.67, 0.03, 21.58], [2.75, 3.83, 21.58], [0.07, 2.01, 21.68], [2.77, 5.78, 21.93], [4.25, 3.58, 22.71], [4.1, 0.23, 23.05], [1.52, 3.58, 23.47], [1.34, 0.46, 22.92], [5.47, 5.79, 23.94], [2.86, 1.84, 24.38], [0.19, 7.65, 24.35], [0.2, 3.98, 24.82], [2.99, 5.74, 24.21], [5.39, 1.75, 25.04], [3.9, 4.01, 25.33], [1.82, 7.35, 25.35], [0.03, 3.74, 44.03], [3.88, 4.5, 44.27], [2.95, 3.86, 42.7], [1.13, 4.5, 42.66], [0.21, 3.86, 41.04], [0.2, 1.92, 41.07], [2.96, 3.87, 39.47], [1.13, 4.5, 39.47], [0.21, 3.87, 37.88], [0.21, 1.93, 37.88], [1.13, 6.44, 36.28], [1.13, 4.5, 36.28], [0.21, 3.87, 34.68], [3.88, 4.5, 34.68], [2.96, 3.87, 33.09], [1.13, 4.5, 33.09], [0.22, 3.86, 31.49], [0.21, 1.93, 31.5], [2.97, 3.86, 29.93], [1.13, 4.49, 29.87], [0.22, 3.87, 28.25], [0.23, 1.95, 28.32], [2.94, 3.78, 26.92], [1.16, 4.5, 26.54], [3.7, 6.31, 44.03], [2.05, 7.07, 44.27], [1.12, 6.43, 42.7], [4.8, 7.07, 42.66], [3.87, 6.43, 41.04], [3.87, 4.49, 41.07], [1.13, 6.44, 39.47], [4.8, 7.07, 39.47], [3.88, 6.44, 37.88], [3.88, 4.5, 37.88], [4.8, 1.3, 36.28], [4.8, 7.07, 36.28], [3.88, 6.44, 34.68], [2.05, 7.07, 34.68], [1.13, 6.44, 33.09], [4.8, 7.07, 33.09], [3.88, 6.44, 31.49], [3.89, 4.51, 31.51], [1.12, 6.43, 29.93], [4.79, 7.08, 29.88], [3.87, 6.46, 28.25], [3.91, 4.53, 28.36], [1.04, 6.45, 26.82], [4.76, 7.07, 26.63], [1.87, 1.17, 44.03], [0.21, 1.93, 44.27], [4.79, 1.29, 42.7], [2.97, 1.93, 42.66], [2.04, 1.29, 41.04], [2.04, 7.06, 41.07], [4.8, 1.3, 39.47], [2.96, 1.93, 39.47], [2.05, 1.3, 37.88], [2.05, 7.07, 37.88], [2.96, 3.87, 36.28], [2.96, 1.93, 36.28], [2.05, 1.3, 34.68], [0.21, 1.93, 34.68], [4.8, 1.3, 33.09], [2.96, 1.93, 33.09], [2.05, 1.29, 31.5], [2.04, 7.07, 31.5], [4.8, 1.31, 29.91], [2.96, 1.93, 29.92], [2.04, 1.26, 28.32], [2.03, 7.04, 28.35], [4.76, 1.26, 26.82], [2.96, 1.91, 26.81]], "largest_force_eV_per_A": 0.036}, "notes_on_the_results": {"warnings": ["NdGaO₃'s bare levels, and so the dipole, are those of its partly filled plane, and may be far from a real surface's. So may the line-up, where the crystals hardly bond."]}, "run_times": ["structure search with the learned potential PET-MAD and D3 (142 atoms): 460 s on 16 vCPUs (AMD EPYC).", "r²SCAN+rVV10 potentials and edges of a bulk crystal in our DFT code, 2 runs (2 to 20 atoms): 6 s each on 16 vCPUs (AMD EPYC).", "HSE06 band edges of a bulk crystal in our DFT code (20 atoms): 39 s on 60 vCPUs (Intel Xeon).", "HSE06 band edges of a bulk crystal in our DFT code (2 atoms): 4 s on 16 vCPUs (AMD EPYC).", "r²SCAN+rVV10 relaxation of a slab in our DFT code, 5 runs (70 to 142 atoms): 72 to 347 s each on 16 vCPUs (AMD EPYC, Intel Xeon).", "r²SCAN+rVV10 single point of a slab in our DFT code, 5 runs (70 to 142 atoms): 31 to 235 s each on 16 vCPUs (AMD EPYC)."]}